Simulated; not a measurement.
{"formula": "Fr3Ca2Cl7", "space_group": "I4/mmm", "property": "Bader charges", "method": {"name": "r²SCAN+rVV10, with Bader's analysis of the density", "program": "our DFT code", "known_error": "In our tests on over 100 crystals, our DFT code's and VASP's mean charges of an element differed by 0.01 e in the median, and by about 0.3 e at most, in perchlorates, where our DFT code's match a calculation with all the electrons."}, "notes": ["A Bader charge is not an oxidation state: in a salt it's usually smaller, and in an alloy it also counts how the atoms share the space.", "Our own script averages the atoms' charges, and gives any maximum of the density on a bond between two like atoms of a non-metal or metalloid to those atoms.", "The values leave out spin–orbit coupling.", "The remaining notes are on the crystal's structure and ground state.", "Nearly all the compounds of Fr from which the hull is built are copies of like elements' compounds, so a missing competing phase is likelier than usual.", "The gap of a halide in r²SCAN+rVV10 is typically 25 to 35% too narrow, by our tests."], "structure": {"cell": {"a": 5.375, "c": 28.159}, "sites": [["Fr", "2a", 0, 0, 0], ["Fr", "4e", 0, 0, 0.1833], ["Ca", "4e", 0, 0, 0.4033], ["Cl", "2b", 0, 0, 0.5], ["Cl", "4e", 0, 0, 0.3075], ["Cl", "8g", 0, 0.5, 0.0942]], "relaxed_in": "r²SCAN+rVV10", "starting_structure": "a guess, made by putting other elements into another crystal's structure, with its cell estimated from like compounds, by learned potentials and a fit to DFT's volumes"}, "values": {"mean_charges_e": {"Fr": 0.88, "Ca": 1.59, "Cl": -0.83}, "mean_basin_volumes_Å3": {"Fr": 43.2, "Ca": 12.7, "Cl": 34.4}}, "ground_state": {"method": "r²SCAN+rVV10", "program": "our DFT code", "energy_above_hull_meV_per_atom": 3, "magnetic_order": "none"}, "notes_on_the_results": {"notes": ["The basins leave out 3% of the cell, where the density is under 0.001 electrons per bohr³."]}, "run_times": {"this_property": ["Our DFT code, r²SCAN+rVV10 single point with Bader charges (12 atoms, 100 k-points): 18 s on 4 vCPUs (AMD EPYC)."]}}